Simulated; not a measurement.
{"material": "P6₃/mcm Sc₅Ge₃(0001) on I4₁/a SrWO₄(112)", "family": "metals on semiconductors and insulators", "design": {"substrate": "SrWO4", "film": "Sc5Ge3", "fit": 1}, "method": "One abrupt interface between two stoichiometric slabs in vacuum, at 0 K, with the film strained to the substrate. Indices are on the axes of each space group's standard setting. Each crystal was relaxed beforehand in r²SCAN+rVV10 in VASP. The learned potential PET-MAD ranked its faces and endings, and with D3 chose the arrangement, and but for magnetic metals and some other magnets set the film's thinning and inner displacements and each slab's far face, which DFT holds as they are. r²SCAN+rVV10 in our DFT code (PAW, 480 eV, dipole correction) relaxed up to 6 Å on each side of the interface, and the same atoms of each slab alone, for up to three pairs of endings. The values are those of the pair with the highest work of separation less the cost of its two cuts, which is the potential's less what the bare slabs gain in DFT. Band edges are those of the unstrained bulk crystals in HSE06, plus any spin–orbit shift from r²SCAN in VASP, lined up by the atoms' potentials in each slab's middle, and followed to the interface along any field there.", "check_against_measurements": {"summary": "The barriers were compared with published measurements on 249 pairs, whatever face was measured and with a pair's two barriers related by its measured gap, and were 0.45 eV off for electrons and 0.53 for holes (root mean square), with the largest misses on wide gaps. Their differences between two substrates under one metal beat predicting none, though for electrons only narrowly without the gaps of over 5 eV, but those between two metals on one substrate didn't: they were 0.44 eV off against 0.38, though 70% of those measured at 0.2 eV or more had the right sign. The works were compared with those of 62 pairs, mostly from liquid drops on ceramics or glass and then raised by 28% (the median by which the solid metals' calculated surface energies exceed their liquids' measured surface tensions), and were 0.76 J/m² too high on average, most of all on nitrides, SiC and diamond, and their differences were worse than predicting none (1.04 against 0.54 J/m²). The dipole is unchecked. Where two metals' barriers were calculated to differ by 0.65 eV or more, the measured difference was typically a third of that, so a ranking of metals is the calculation's, and may not hold in real contacts. The 25 electron barriers that were calculated at 0.6 eV or less, with 1.5 eV or more for holes, were 0.5 eV too low on average. About a fifth of the library was added after this comparison: most of its magnets, ordered alloys and semimetals, every crystal of over 24 atoms, and those with Pr, Nd or a noble gas. Eleven electron barriers with those metals, seven of them Cr's, were then 0.77 eV off, or 0.43 without Cr on BN, which was 2.2 eV too low. Three more were stopped unfinished.", "properties": {"electron barrier": {"bar": "missed, with an error in a change of substrate of 0.63 eV, against a bar of 0.40 and 1.31 for predicting no change", "least_change_taken_as_resolved": "0.65 eV"}, "hole barrier": {"bar": "missed, with an error in a change of substrate of 0.80 eV, against a bar of 0.40 and 1.71 for predicting no change", "least_change_taken_as_resolved": "0.8 eV"}}, "failed": {"a barrier's change between two metals on one substrate": "an error of 0.44 eV, against a bar of 0.40 and 0.38 for predicting no change", "work of separation": "an error in a change of 1.04 J/m², against a bar of 0.45 and 0.54 for predicting no change"}}, "known_limit": "Against measurements of liquid metals on crystals with a gap, this method's works of separation did worse than predicting no change. They are those of ideal, clean faces, and can be many times the measured ones, above all on diamond, SiC and nitrides. Our DFT code often warns that a k-mesh, which is shifted off Γ, lacks the crystal's symmetry. For 107 bulk crystals with that warning, the HSE06 gaps were within 0.1 eV of VASP's. Its effect on the slabs is untested.", "warnings": ["Nothing tests how far the two crystals would react in time, or whether this interface could be grown. Other faces, endings or oxygen contents can give very different values."], "caution": "Some of these results are doubtful; see the notes after them.", "substrate": {"formula": "SrWO4", "space_group": "I4_1/a", "lattice_lengths_A": [5.406, 5.406, 11.843], "face": "(112)", "cells_in_the_ending": 1, "outer_planes_before_relaxing": "O, O₂ at 1.0 Å, Sr₂W₂O at 1.7 Å, O at 2.0 Å (the cut goes through a plane of O₂, and leaves it partly filled, with O)", "on_the_relaxed_bare_face": "each element's outermost atom lies at a depth of 0.0 Å for O, 1.7 Å for W and 1.7 Å for Sr", "hse06_gap_eV": 5.95, "r2scan_rvv10_gap_without_spin_orbit_coupling_eV": 4.91, "spin_orbit_coupling_included": true, "bare_ionisation_energy_eV": 8.37, "bare_electron_affinity_eV": 2.42}, "film": {"formula": "Sc5Ge3", "space_group": "P6_3/mcm", "lattice_lengths_A": [7.926, 7.926, 5.889], "face": "(0001)", "cells_in_the_ending": 1, "outer_planes_before_relaxing": "Sc₂, Sc₃Ge₃ at 1.5 Å, Sc₂ at 2.9 Å", "on_the_relaxed_bare_face": "each element's outermost atom lies at a depth of 0.0 Å for Sc and 1.2 Å for Ge", "note": "The lattice lengths are the unstrained crystal's, and the bare levels the strained film's.", "bare_work_function_eV": 2.49}, "fit": "2 cells of Sc₅Ge₃(0001) on 2 of SrWO₄(112), with [11-20] along [1-10], in 107.8 Å² and 208 atoms; the film is strained by +2.7% and −3.5% in the plane and +0.2% along its normal", "values": {"electron_barrier_eV": 0.8, "hole_barrier_eV": 5.15, "work_of_separation_J_per_m2": 1.67, "shortest_distance_across_A": 1.99, "interface_dipole_eV": -0.73}, "standard_errors": {}, "definitions": {"electron_barrier_eV": "The substrate's conduction edge less the Fermi level.", "hole_barrier_eV": "The Fermi level less the substrate's valence edge.", "work_of_separation_J_per_m2": "The energy to part the interface into two relaxed slabs, with the film still strained.", "shortest_distance_across_A": "The shortest distance between an atom of the substrate and one of the film.", "interface_dipole_eV": "How far joining raises the film's levels against the substrate's, from where a common vacuum level puts them."}, "search": ["the learned potential PET-MAD, with D3's dispersion, relaxed 64 placings of 3 pairs of endings, and has a work of separation of 1.56 J/m² for this one", "SrWO₄ ends, before relaxing and in one cell of its face, in O, O₂ at 1.0 Å, Sr₂W₂O at 1.7 Å, O at 2.0 Å (the cut goes through a plane of O₂, and leaves it partly filled, with O)", "Sc₅Ge₃ ends, before relaxing and in one cell of its face, in Sc₂, Sc₃Ge₃ at 1.5 Å, Sc₂ at 2.9 Å"], "other_endings": ["in the same DFT with Sc₅Ge₃ ending in Sc, Sc₃Ge₃ at 1.5 Å, Sc₂ at 2.9 Å (the cut goes through a plane of Sc₂, and leaves it partly filled, with Sc), which ranks 0.49 J/m² behind: electron barrier 1.03 eV, hole barrier 4.92 eV, dipole −0.75 eV and work of separation 1.18 J/m², with a bare work function of 2.70 eV for Sc₅Ge₃ and Sc–O nearest across (its joined cell's furthest atom, of O, moved 1.11 Å)", "in the same DFT with Sc₅Ge₃ ending in Sc₃Ge₃, Sc₂ at 1.5 Å, Sc₃Ge₃ at 2.9 Å, which ranks 0.71 J/m² behind: electron barrier 0.98 eV, hole barrier 4.97 eV, dipole +0.80 eV and work of separation 0.97 J/m², with a bare work function of 4.19 eV for Sc₅Ge₃ and Sc–O nearest across (its joined cell's furthest atom, of O, moved 0.95 Å)"], "bonding": "shortest distance across 1.99 Å (Sc–O, the film's atom first); contacts within 1.17 times their covalent radii and 0.7 Å of both atoms' shortest: Sc–O 14.8 per nm² at 1.99–2.35 Å, Ge–Sr 0.9 per nm² at 3.52 Å", "structure": {"cell_A": [[0.0, 7.646, 0.0], [-14.096, 0.0, 0.0], [0.0, 0.0, 44.8]], "symbols": "O O O O Sr Sr W W O O O O O O O O Sr Sr W W O O O O O O O O Sr Sr W W O O O O O O O O Sr Sr W W O O O O O O O O Sr Sr W W O O O O O O O O Sr Sr W W O O O O O O O O Sr Sr W W O O O O O O O O Sr Sr W W O O O O O O O O Sr Sr W W O O O O O O O O Sr Sr W W O O O O O O O O Sr Sr W W O O O O O O O O Sr Sr W W O O O O Sc Sc Sc Ge Ge Ge Sc Sc Sc Sc Sc Ge Ge Ge Sc Sc Sc Sc Sc Ge Ge Ge Sc Sc Sc Sc Sc Ge Ge Ge Sc Sc Sc Sc Sc Ge Ge Ge Sc Sc Sc Sc Sc Ge Ge Ge Sc Sc Sc Sc Sc Ge Ge Ge Sc Sc Sc Sc Sc Ge Ge Ge Sc Sc", "substrate_atoms": 144, "positions_from_the_learned_potential_A": [[-6.64, 5.95, 7.23], [-2.78, 6.24, 8.11], [-4.96, 0.45, 8.32], [-2.33, 1.53, 8.54], [-6.92, 1.77, 9.03], [-3.21, 3.92, 8.98], [-6.84, 5.67, 8.91], [-3.34, 0.07, 8.9], [-0.77, 4.15, 9.06], [-5.23, 5.26, 9.61], [-0.47, 7.14, 9.73], [-4.75, 2.36, 10.38], [-3.37, 7.38, 10.68], [-0.64, 2.35, 11.32], [-2.84, 4.21, 11.45], [-0.22, 5.24, 11.9], [-4.77, 5.76, 12.11], [-1.26, 7.62, 12.13], [-4.76, 1.93, 12.12], [-1.24, 3.81, 12.15], [-5.78, 0.49, 12.34], [-3.15, 1.6, 12.82], [-5.41, 3.36, 12.97], [-2.65, 6.08, 13.6], [-1.29, 3.47, 13.9], [-5.58, 6.2, 14.53], [-0.79, 0.35, 14.67], [-5.2, 1.45, 15.11], [-2.7, 1.91, 15.36], [-6.22, 3.82, 15.36], [-2.7, 5.73, 15.36], [-6.22, -0.0, 15.36], [-3.72, 4.28, 15.6], [-1.08, 5.38, 16.04], [-3.34, 7.18, 16.19], [-0.58, 2.26, 16.81], [-6.26, 7.3, 17.11], [-3.51, 2.37, 17.74], [-5.76, 4.17, 17.89], [-3.13, 5.27, 18.33], [-0.62, 5.73, 18.57], [-4.15, -0.0, 18.57], [-0.62, 1.91, 18.57], [-4.15, 3.82, 18.57], [-1.64, 0.46, 18.81], [-6.05, 1.56, 19.25], [-1.26, 3.36, 19.4], [-5.55, 6.08, 20.03], [-4.19, 3.47, 20.32], [-1.36, 6.2, 21.03], [-3.62, 0.39, 21.18], [-1.05, 1.51, 21.61], [-5.57, 1.91, 21.68], [-2.1, 3.82, 21.72], [-5.61, 5.7, 21.76], [-2.0, 0.02, 21.82], [-6.59, 4.25, 22.08], [-3.99, 5.35, 22.4], [-6.1, 7.15, 22.71], [-3.86, 2.4, 23.53], [-2.04, 7.37, 23.59], [-6.01, 2.46, 25.39], [-1.62, 4.48, 24.17], [-6.51, 5.27, 25.23], [-3.65, 5.8, 24.76], [-7.0, 0.09, 24.95], [-4.11, 2.17, 25.27], [-7.45, 3.86, 25.7], [-4.58, 0.27, 25.57], [-2.33, 1.74, 25.97], [-3.82, 3.83, 26.13], [-0.14, 3.94, 26.43], [-13.68, 5.95, 7.23], [-9.83, 6.24, 8.11], [-12.01, 0.45, 8.32], [-9.38, 1.53, 8.54], [-13.97, 1.77, 9.03], [-10.26, 3.92, 8.98], [-13.89, 5.67, 8.91], [-10.39, 0.07, 8.9], [-7.82, 4.15, 9.06], [-12.28, 5.26, 9.61], [-7.52, 7.14, 9.73], [-11.79, 2.36, 10.38], [-10.41, 7.38, 10.68], [-7.69, 2.35, 11.32], [-9.88, 4.21, 11.45], [-7.27, 5.24, 11.9], [-11.82, 5.76, 12.11], [-8.31, 7.62, 12.13], [-11.81, 1.93, 12.12], [-8.29, 3.81, 12.15], [-12.83, 0.49, 12.34], [-10.2, 1.6, 12.82], [-12.46, 3.36, 12.97], [-9.7, 6.08, 13.6], [-8.34, 3.47, 13.9], [-12.63, 6.2, 14.53], [-7.84, 0.35, 14.67], [-12.25, 1.45, 15.11], [-9.74, 1.91, 15.36], [-13.27, 3.82, 15.36], [-9.74, 5.73, 15.36], [-13.27, -0.0, 15.36], [-10.76, 4.28, 15.6], [-8.13, 5.38, 16.04], [-10.38, 7.18, 16.19], [-7.63, 2.26, 16.81], [-13.31, 7.3, 17.11], [-10.55, 2.37, 17.74], [-12.81, 4.17, 17.89], [-10.17, 5.27, 18.33], [-7.67, 5.73, 18.57], [-11.19, -0.0, 18.57], [-7.67, 1.91, 18.57], [-11.19, 3.82, 18.57], [-8.69, 0.46, 18.81], [-13.1, 1.56, 19.25], [-8.31, 3.36, 19.4], [-12.6, 6.08, 20.03], [-11.24, 3.47, 20.32], [-8.36, 6.22, 21.03], [-10.67, 0.31, 21.08], [-8.04, 1.46, 21.63], [-12.64, 1.97, 21.72], [-9.1, 3.82, 21.73], [-12.62, 5.82, 21.78], [-9.08, 0.01, 21.8], [-13.64, 4.4, 22.3], [-11.0, 5.44, 22.42], [-13.18, 7.31, 22.57], [-10.52, 2.12, 23.11], [-9.09, 7.29, 23.56], [-13.58, 2.43, 24.12], [-8.88, 3.76, 24.41], [-13.09, 5.7, 24.72], [-10.64, 5.82, 24.88], [-0.13, 0.34, 25.16], [-10.2, 2.24, 24.85], [-14.01, 4.13, 24.58], [-10.98, 0.67, 25.56], [-8.65, 1.69, 25.85], [-11.4, 3.48, 25.53], [-7.0, 3.59, 27.71], [-12.31, 6.48, 37.56], [-7.14, 5.66, 37.52], [-9.01, 2.66, 37.56], [-9.79, 5.14, 37.56], [-0.09, 4.61, 37.49], [-11.54, 1.32, 37.57], [-11.81, 3.69, 36.34], [-9.51, 7.52, 36.34], [-8.87, 4.65, 34.72], [-7.14, 1.87, 34.73], [-12.45, 0.83, 34.73], [-11.43, 6.02, 34.75], [-7.13, 6.71, 34.75], [-9.88, 2.19, 34.75], [-9.48, 7.51, 33.3], [-11.84, 3.69, 33.3], [-12.49, 6.59, 31.95], [-7.14, 5.47, 31.77], [-8.86, 2.74, 31.78], [-9.89, 5.21, 31.86], [-0.08, 4.5, 31.83], [-11.41, 1.38, 31.81], [-11.79, 3.86, 30.34], [-9.49, 7.42, 30.26], [-8.76, 4.66, 28.26], [-7.11, 1.98, 29.06], [-12.49, 0.76, 29.16], [-11.37, 5.99, 28.45], [-7.15, 6.9, 28.54], [-10.03, 2.29, 28.97], [-9.67, 0.37, 27.23], [-12.26, 3.57, 27.37], [-5.26, 2.66, 37.56], [-0.09, 1.84, 37.52], [-1.96, 6.48, 37.56], [-2.74, 1.32, 37.56], [-7.14, 0.78, 37.49], [-4.49, 5.15, 37.57], [-4.76, 7.51, 36.34], [-2.46, 3.69, 36.34], [-1.82, 0.82, 34.72], [-0.09, 5.69, 34.73], [-5.4, 4.65, 34.73], [-4.38, 2.19, 34.75], [-0.09, 2.88, 34.75], [-2.84, 6.02, 34.75], [-2.43, 3.69, 33.3], [-4.79, 7.52, 33.3], [-5.42, 2.73, 31.81], [-0.08, 1.68, 31.9], [-1.79, 6.57, 31.92], [-2.84, 1.36, 31.81], [-7.15, 0.65, 31.76], [-4.37, 5.17, 31.82], [-4.79, 7.43, 30.37], [-2.45, 3.75, 30.32], [-1.75, 0.73, 29.14], [-0.08, 5.67, 29.05], [-5.44, 4.59, 28.76], [-4.24, 2.14, 28.96], [-0.09, 2.83, 29.19], [-2.84, 5.93, 28.61], [-2.08, 3.39, 27.14], [-4.67, 7.62, 27.54]], "relaxed_positions_A": [[-6.64, 5.95, 7.23], [-2.78, 6.24, 8.11], [-4.96, 0.45, 8.32], [-2.33, 1.53, 8.54], [-6.92, 1.77, 9.03], [-3.21, 3.92, 8.98], [-6.84, 5.67, 8.91], [-3.34, 0.07, 8.9], [-0.77, 4.15, 9.06], [-5.23, 5.26, 9.61], [-0.47, 7.14, 9.73], [-4.75, 2.36, 10.38], [-3.37, 7.38, 10.68], [-0.64, 2.35, 11.32], [-2.84, 4.21, 11.45], [-0.22, 5.24, 11.9], [-4.77, 5.76, 12.11], [-1.26, 7.62, 12.13], [-4.76, 1.93, 12.12], [-1.24, 3.81, 12.15], [-5.78, 0.49, 12.34], [-3.15, 1.6, 12.82], [-5.41, 3.36, 12.97], [-2.65, 6.08, 13.6], [-1.29, 3.47, 13.9], [-5.58, 6.2, 14.53], [-0.79, 0.35, 14.67], [-5.2, 1.45, 15.11], [-2.7, 1.91, 15.36], [-6.22, 3.82, 15.36], [-2.7, 5.73, 15.36], [-6.22, 0.0, 15.36], [-3.72, 4.28, 15.6], [-1.08, 5.38, 16.04], [-3.34, 7.18, 16.19], [-0.58, 2.26, 16.81], [-6.26, 7.3, 17.11], [-3.51, 2.37, 17.74], [-5.76, 4.17, 17.89], [-3.13, 5.27, 18.33], [-0.62, 5.73, 18.57], [-4.15, 0.0, 18.57], [-0.62, 1.91, 18.57], [-4.15, 3.82, 18.57], [-1.64, 0.46, 18.81], [-6.05, 1.56, 19.25], [-1.26, 3.36, 19.4], [-5.55, 6.08, 20.03], [-4.19, 3.47, 20.32], [-1.46, 6.17, 20.98], [-3.67, 0.36, 21.25], [-1.08, 1.45, 21.55], [-5.55, 1.92, 21.81], [-2.04, 3.76, 21.92], [-5.6, 5.7, 21.76], [-2.03, -0.03, 21.86], [-6.59, 4.24, 22.03], [-3.98, 5.34, 22.42], [-6.15, 7.15, 22.66], [-3.74, 2.46, 23.62], [-1.99, 7.27, 23.61], [-6.11, 2.46, 25.24], [-1.84, 4.05, 24.91], [-6.5, 5.28, 24.94], [-3.68, 5.8, 24.81], [-7.03, 0.06, 24.96], [-4.19, 2.23, 25.34], [-7.44, 3.93, 25.56], [-4.66, 0.29, 25.45], [-2.84, 1.58, 26.72], [-4.25, 3.94, 26.37], [-0.2, 4.83, 26.75], [-13.68, 5.95, 7.23], [-9.83, 6.24, 8.11], [-12.01, 0.45, 8.32], [-9.38, 1.53, 8.54], [-13.97, 1.77, 9.03], [-10.26, 3.92, 8.98], [-13.89, 5.67, 8.91], [-10.39, 0.07, 8.9], [-7.82, 4.15, 9.06], [-12.28, 5.26, 9.61], [-7.52, 7.14, 9.73], [-11.79, 2.36, 10.38], [-10.41, 7.38, 10.68], [-7.69, 2.35, 11.32], [-9.88, 4.21, 11.45], [-7.27, 5.24, 11.9], [-11.82, 5.76, 12.11], [-8.31, 7.62, 12.13], [-11.81, 1.93, 12.12], [-8.29, 3.81, 12.15], [-12.83, 0.49, 12.34], [-10.2, 1.6, 12.82], [-12.46, 3.36, 12.97], [-9.7, 6.08, 13.6], [-8.34, 3.47, 13.9], [-12.63, 6.2, 14.53], [-7.84, 0.35, 14.67], [-12.25, 1.45, 15.11], [-9.74, 1.91, 15.36], [-13.27, 3.82, 15.36], [-9.74, 5.73, 15.36], [-13.27, 0.0, 15.36], [-10.76, 4.28, 15.6], [-8.13, 5.38, 16.04], [-10.38, 7.18, 16.19], [-7.63, 2.26, 16.81], [-13.31, 7.3, 17.11], [-10.55, 2.37, 17.74], [-12.81, 4.17, 17.89], [-10.17, 5.27, 18.33], [-7.67, 5.73, 18.57], [-11.19, 0.0, 18.57], [-7.67, 1.91, 18.57], [-11.19, 3.82, 18.57], [-8.69, 0.46, 18.81], [-13.1, 1.56, 19.25], [-8.31, 3.36, 19.4], [-12.6, 6.08, 20.03], [-11.24, 3.47, 20.32], [-8.39, 6.21, 20.99], [-10.69, 0.29, 21.01], [-8.03, 1.43, 21.54], [-12.68, 1.94, 21.74], [-9.1, 3.78, 21.74], [-12.62, 5.76, 21.78], [-9.1, 0.01, 21.76], [-13.67, 4.32, 21.93], [-10.96, 5.39, 22.36], [-13.24, 7.25, 22.56], [-10.57, 2.08, 22.97], [-9.14, 7.32, 23.53], [-13.69, 2.42, 24.03], [-8.82, 3.56, 24.31], [-12.95, 5.4, 24.5], [-10.55, 5.6, 24.79], [0.38, 0.15, 25.06], [-10.17, 2.06, 24.72], [-14.04, 3.97, 24.9], [-11.1, 0.53, 25.48], [-8.73, 1.53, 25.85], [-11.17, 3.3, 25.64], [-7.08, 3.53, 27.49], [-12.38, 6.5, 37.5], [-7.21, 5.67, 37.45], [-9.07, 2.67, 37.5], [-9.85, 5.16, 37.5], [-0.16, 4.62, 37.43], [-11.61, 1.34, 37.51], [-11.88, 3.7, 36.28], [-9.58, 7.53, 36.28], [-8.94, 4.66, 34.66], [-7.2, 1.88, 34.67], [-12.52, 0.84, 34.66], [-11.5, 6.03, 34.69], [-7.2, 6.72, 34.69], [-9.95, 2.21, 34.69], [-9.55, 7.52, 33.24], [-11.9, 3.71, 33.24], [-12.53, 6.59, 31.84], [-7.21, 5.47, 31.76], [-8.95, 2.75, 31.69], [-9.97, 5.22, 31.81], [-0.16, 4.49, 31.69], [-11.48, 1.38, 31.75], [-11.82, 3.87, 30.21], [-9.5, 7.38, 30.18], [-8.73, 4.65, 28.24], [-7.18, 1.95, 28.92], [-12.5, 0.82, 29.13], [-11.43, 6.03, 28.46], [-7.12, 6.86, 28.38], [-10.03, 2.24, 28.92], [-9.79, 0.28, 27.14], [-12.5, 3.65, 27.16], [-5.33, 2.67, 37.5], [-0.16, 1.85, 37.45], [-2.03, 6.5, 37.5], [-2.81, 1.33, 37.5], [-7.2, 0.8, 37.43], [-4.56, 5.16, 37.51], [-4.83, 7.53, 36.28], [-2.53, 3.71, 36.28], [-1.89, 0.84, 34.66], [-0.16, 5.7, 34.67], [-5.47, 4.66, 34.66], [-4.45, 2.21, 34.69], [-0.16, 2.9, 34.69], [-2.91, 6.03, 34.69], [-2.5, 3.7, 33.24], [-4.86, 7.53, 33.24], [-5.51, 2.76, 31.78], [-0.18, 1.7, 31.79], [-1.86, 6.6, 31.74], [-2.96, 1.39, 31.7], [-7.23, 0.65, 31.7], [-4.42, 5.2, 31.85], [-4.91, 7.35, 30.27], [-2.56, 3.82, 30.24], [-1.95, 0.96, 28.66], [-0.18, 5.65, 28.63], [-5.28, 4.47, 28.13], [-4.49, 2.18, 29.23], [-0.15, 2.87, 29.15], [-2.91, 6.04, 28.63], [-2.21, 3.64, 26.96], [-4.57, 7.8, 27.43]], "largest_force_eV_per_A": 0.07}, "notes_on_the_results": {"warnings": ["SrWO₄'s bare levels, and so the dipole, are those of its partly filled plane, and may be far from a real surface's. So may the line-up, where the crystals hardly bond.", "The joined cell has rearranged, moving an atom of O in SrWO₄ by 1.4 Å, and another search could end elsewhere."]}, "run_times": ["structure search with the learned potential PET-MAD and D3 (208 atoms): 953 s on 16 vCPUs (AMD EPYC).", "r²SCAN+rVV10 potentials and edges of a bulk crystal in our DFT code (12 atoms): 6 s on 16 vCPUs (AMD EPYC).", "HSE06 band edges of a bulk crystal in our DFT code (12 atoms): 15 s on 16 vCPUs (Intel Xeon).", "r²SCAN+rVV10 relaxation of a slab in our DFT code, 8 runs (64 to 208 atoms): 77 to 3,701 s each on 16 vCPUs (Intel Xeon).", "r²SCAN+rVV10 single point of a slab in our DFT code, 7 runs (64 to 208 atoms): 35 to 564 s each on 16 vCPUs (AMD EPYC, Intel Xeon)."]}